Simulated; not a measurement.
{"formula": "CeGdAs", "space_group": "I4/mmm", "property": "magnetic ground state among collinear orders", "method": {"name": "r²SCAN", "program": "dft", "known_error": "On compounds of Ce, Yb and the actinides in our tests, it told rightly whether a magnet has a net moment or is an antiferromagnet in 29 of 41, and gave moments to 30 of 43 that have no magnetic order. Its competing phases and elements may have used any of our builds. Put on one zero, their energies agreed within 0.13 meV per atom in nine of ten, but about one magnetic run in fifty ended in another state."}, "notes": ["The moments are spins alone, and a site's is that within a sphere whose radius is about 0.4 of its atom's shortest bond.", "r²SCAN leaves the 4f electron of trivalent Ce at the Fermi level, which can make an insulator a metal. A partly filled 4f shell has several states in r²SCAN, and a calculation can end in one that is up to 0.1 eV per atom above the lowest.", "r²SCAN can give a metal moments that are too large, or that the real one lacks, and can choose the wrong order.", "The moment on Ce is the spin alone, without the orbital moment, which opposes the spin and is usually larger."], "caution": "Some of these results are doubtful; see the notes after them.", "values": {"magnetic_order": "ferrimagnetic", "kind_of_order_is_decided_in_this_method": true, "net_moment_μB_per_formula_unit": 6.8, "magnetisation_T": 1.08, "site_moments_μB": {"Ce": [-0.66, -0.77], "Gd": 7.26, "As": -0.07}, "spin_polarisation_at_fermi_level_percent": -31, "list_of_orders": [{"order": "the ground state's order (spins opposed in none of the Ce–Ce pairs at 2.95 Å, all of the Ce–Gd pairs at 3.73 Å and none of the Gd–Gd pairs at 6.18 Å)", "energy_meV_per_magnetic_atom": -1.7}, {"order": "parallel spins (0.3 μB on Ce)", "energy_meV_per_magnetic_atom": 10.8}, {"order": "spins opposed in all of the Gd–Gd pairs at 6.18 Å (no moment on Ce)", "energy_meV_per_magnetic_atom": 11.0}]}, "structure": {"cell": {"a": 4.166, "c": 16.984}, "sites": [["Ce", "4c", 0, 0.5, 0], ["Gd", "4e", 0, 0, 0.1819], ["As", "4e", 0, 0, 0.361]], "relaxed_in": "r²SCAN", "starting_structure": "a guess, made by putting other elements into another crystal's structure, and relaxing or resizing it with learned potentials"}, "ground_state": {"method": "r²SCAN", "program": "dft", "energy_above_hull_meV_per_atom": 0}, "notes_on_the_results": {"notes": ["By their coarse meshes of k-points, the list's energies can be several meV off.", "The polarisation is averaged over about 0.1 eV, and is negative since it favours the minority spin.", "Spins are parallel out to 2.95 Å, and opposed in all of the Ce–Gd pairs at 3.73 Å and in none of the Gd–Gd pairs at 3.75 Å.", "This is the lowest state found from 11 collinear starts. The list's distances and energies, per Ce or Gd atom, are from rougher runs with fewer k-points, on the structure relaxed from parallel spins. With the full k-points, and relaxed only where that promised a gain, none of them lies lower. Some spins of a parallel start turned over by themselves, so there is no relaxed parallel state to compare with. The list leaves out further states, from +25 up."]}}